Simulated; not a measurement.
{"formula": "LaCu9Si4", "space_group": "I4/mcm", "property": "orbital make-up of the electronic states", "method": {"name": "r²SCAN, with Löwdin's projections of the states", "program": "our DFT code", "known_error": "In our tests on 61 crystals, our DFT code and VASP agreed within 0.05 eV on a centre and 1 point on a share nine times in ten, but another choice of orbitals often changes a share by 10 to 60% of itself, and typically moves a centre by 0.1 eV, or by 0.3 for an early metal's d and 0.7 for a metal's p."}, "notes": ["Our DFT code projects the states on free atoms' orbitals, made orthogonal by Löwdin's method, and our own script averages over energy, so counts and shares are approximate.", "A shell's centre is the mean energy of the middle 80% of its filled states, over all its element's atoms, and its marks are the means around their 10% and 90% points. Its count includes its share of the bonds, so a formally empty shell has one too.", "Energies are from the Fermi level, and states are counted down to −12 eV, or −17 for La 5d and Si 3p. A shell may have gaps between its marks, so its centre is a mean and needn't be a level. Weight in a distant band can pull a mark far out, and the centre too.", "Densities of states are of both spins, and are converged to about 5%, except beside narrow peaks and in dips. Those at the Fermi level are averaged over about 0.1 eV, so beside a steep edge they take in its tail.", "The rest of the states lies in shells that aren't named, such as most elements' outer s, or in no orbital, as between the atoms. Most metals' empty p shells aren't projected on, so their neighbours' counts and shares take in part of that weight.", "The d shell of La is wide enough to take in part of the neighbours' states, so its weight in the filled states and at the Fermi level can be too high.", "The f shell of La is empty in the free atom, so its count is mixed in from other states, and its weight in the filled states and at the Fermi level depends much on the projection."], "structure": {"cell": {"a": 8.07, "c": 11.522}, "sites": [["La", "4a", 0, 0, 0.25], ["Cu", "4d", 0, 0.5, 0], ["Cu", "16k", 0.0645, 0.2028, 0], ["Cu", "16l", 0.1235, 0.6235, 0.3181], ["Si", "16l", 0.1751, 0.6751, 0.1165]], "relaxed_in": "r²SCAN", "starting_structure": "a guess, made by putting other elements into another crystal's structure, and relaxing or resizing it with learned potentials"}, "values": {"filled_shells": {"La 5d": {"electrons_per_atom": 2.5, "centre_eV": -3.08, "lower_mark_eV": -7.9, "upper_mark_eV": -0.6}, "La 4f": {"electrons_per_atom": 0.2, "centre_eV": -2.45, "lower_mark_eV": -5.8, "upper_mark_eV": -0.4}, "Cu 3d": {"electrons_per_atom": 9.7, "centre_eV": -3.91, "lower_mark_eV": -5.4, "upper_mark_eV": -2.6}, "Si 3p": {"electrons_per_atom": 3.3, "centre_eV": -4.37, "lower_mark_eV": -7.9, "upper_mark_eV": -1.1}}, "states_at_the_fermi_level_per_eV_per_atom": 0.2, "mean_states_per_eV_per_atom_in_ranges_from_the_fermi_level": {"−1.5 to 0 eV": 0.3, "−0.3 to 0 eV": 0.16, "0 to 0.3 eV": 0.22, "0 to 1.5 eV": 0.28}, "shares_at_the_fermi_level_percent": {"Si 3p": 35, "Cu 3d": 23, "La 5d": 17, "La 4f": 2, "the rest": 23}, "states_at_the_fermi_level_per_eV_per_atom_of_its_element": {"La 5d": 0.47, "La 4f": 0.059, "Cu 3d": 0.072, "Si 3p": 0.25}}, "ground_state": {"method": "r²SCAN", "program": "our DFT code", "energy_above_hull_meV_per_atom": 0, "magnetic_order": "none"}, "notes_on_the_results": {"notes": ["Within 1.5 eV of the Fermi level the density of states, per eV and atom and averaged over about 0.1 eV, is highest (0.65) at the lower end of that range. Within 1.5 eV of the Fermi level it is lowest (0.14) at −0.25 eV."]}, "run_times": {"this_property": ["Our DFT code, r²SCAN single point with density of states (28 atoms, 6×6×6 k-mesh, 12×12×12 k-mesh for the density of states): 1.9 min on 16 vCPUs (Intel Xeon)."]}}